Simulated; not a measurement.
{"reaction": "RuCl4 + N2H4 → Ru(NH2NH)Cl3 + HCl", "what": "Protolysis in the gas: the NH2NH of N2H4 takes the place of Cl on Ru, and that leaves with its H.", "about": "One reaction of two uncharged molecules in the gas. The first is a precursor for atomic layer or chemical vapour deposition, a fragment of one or the product of its earlier exchanges, and the other a co-reactant, etchant, by-product or radical that it may meet. Such reactions run where doses overlap, and are only analogues of those on a surface. The reaction was listed by rule, so the same pair may react faster in another way, and its molecules may never have been made. Each is taken as a monomer, though some, such as BH3 and many of Al's, dimerise. Formulas show which atoms are joined, and no multiple bonds.", "method": {"program": "PySCF 2.15.1, in Gaussian basis sets with density fitting. Elements beyond Kr have scalar-relativistic core potentials, and lighter ones no relativity.", "search": "The learned potential OrbMol-v2 searched each molecule's shapes, conformers and spins. It sought the path from random guesses with the bonds half made, and by drawing the free molecules together, and followed each saddle down on both sides. Isomers of one complex are taken to interconvert freely.", "structures": "The lowest few forms of each molecule and the lowest path's saddles were relaxed in ωB97X-D3(BJ), in def2-TZVP with def2-SVP on C and H. So were that path's intermediates, and the reactants' complex and the deepest one where the potential binds them by over 34 kJ/mol, in one whole spin. That functional also gave the harmonic vibrations (by finite differences), the dipoles, the Mayer bond orders and the Hirshfeld charges, whose free atoms are spherical, spin-restricted Hartree–Fock ones.", "energies": "Single points on those structures in def2-TZVPD, with no counterpoise correction. ωB97M-V is the main method, and each molecule has the spin that is lowest in it. Open shells are unrestricted, and so is a singlet saddle, pair's complex or molecule with a partly filled d shell, where ωB97X-D3(BJ) finds that lower. Those states were tested for stability only in that functional, from which the others start. The d⁰ molecules of Cr, Ru and Os were tested too, unless a doubt says otherwise, but are taken as open shells only where all four functionals prefer that by 8 kJ/mol or more, since exact exchange favours it. Other singlet molecules are restricted and untested. r²SCAN has no exact exchange, and usually puts barriers too low. Spin–orbit coupling is left out, but for the levels of free O, OH and halogen atoms, which are from separate first-order PBE0 runs in our DFT code.", "CCSD(T)": "On restricted Hartree–Fock orbitals with a frozen core, in def2-TZVPP, plus MP2's change on going to def2-QZVPP. It isn't extrapolated to a complete basis. Transition metals' outer s and p shells, and the d shells of Ga to Br and In to I, are correlated in these valence bases with no counterpoise correction, which overbinds their saddles and complexes (by up to 26 kJ/mol, or 39%, in a few tests in MP2).", "thermal_terms": "Ideal gases at 1 bar, of rigid rotors with unscaled harmonic vibrations, each in one conformer. The entropy of modes under about 100 cm⁻¹ is damped by Grimme's formula. All the methods share these terms.", "rates": "Transition-state theory from the free reactants over each saddle, with Eckart's tunnelling. That is in series with their meeting, as hard spheres 5 Å across, and with the products' parting, by detailed balance with such a meeting (or for a single product, with its falling apart at kT/h). They're forward rates, in the limit of high pressure, with any complex in a steady state. An error of 10 kJ/mol changes one eightfold at 300 °C. The shared entropies' error can be tenfold too, and isn't in the spread."}, "known_errors": ["Against measurements on small molecules, ωB97M-V missed three of our five marks. Its reaction enthalpies are off by 7 kJ/mol on average (8%) in 27 cases with no transition metal, which passed, and by 20 (24%) in 14 with one, which missed. Its 16 rates of abstraction are off threefold on average, which passed. Its 12 other rates are off twentyfold, and their changes between like cases by 106%, which missed. The worst are its only two of transition metals: Ti(NMe2)4 with NH3 is ten million times too slow, for no known reason, and Fe(CO)4 with H2, which changes spin, 20,000 times too fast. Its 20 activation energies are off by 7 kJ/mol (42%), which missed. In that order CCSD(T), which lacks that Ti case, is off by 6%, 16%, elevenfold, eightfold and 21%. Four more cases have no calculated rate. Nearly all the rates are of silanes and germanes, and none is of Mo, W, Ru, Rh or Ir, nor of an exchange between centres, a silylation, an addition to an oxo or a transfer of O.", "In 47 random cases with a rate, most of them small, a separate search from other random starts gave one over ten times higher in 1 (2%), by 300,000 times, and over ten times lower in 2.", "DFT refines only the potential's lowest saddle for a stage, unless that fails. "], "molecules": {"RuCl4": {"spin": "singlet", "other_spins_over_it_kJ_mol": {"quintet": {"ωB97M-V": 25.2, "PW6B95-D3(BJ)": 20.9, "PBE0-D3(BJ)": 6.1, "r²SCAN-D4": -11.8}, "triplet": {"ωB97M-V": 33.0, "PW6B95-D3(BJ)": 28.4, "PBE0-D3(BJ)": 22.0, "r²SCAN-D4": 18.0}}, "reacting_bonds": ["Ru–Cl 2.16 Å, order 1.10"], "charges_e": ["Ru +0.51"], "dipole_D": 0.01, "symmetry_number": 12}, "N2H4": {"spin": "singlet", "reacting_bonds": ["H–N 1.02 Å, order 0.99"], "dipole_D": 2.04, "symmetry_number": 2}, "Ru(NH2NH)Cl3": {"spin": "triplet", "other_spins_over_it_kJ_mol": {"singlet": {"ωB97M-V": 3.4, "PW6B95-D3(BJ)": 8.5, "PBE0-D3(BJ)": 16.1, "r²SCAN-D4": 26.0}, "quintet": {"ωB97M-V": 33.6, "PW6B95-D3(BJ)": 43.6, "PBE0-D3(BJ)": 39.0, "r²SCAN-D4": 46.4}}, "reacting_bonds": ["Ru–N 1.93 Å, order 1.01; summed over that group's 2 donor atoms, 1.57"], "charges_e": ["Ru +0.50"], "dipole_D": 6.36, "symmetry_number": 1}, "HCl": {"spin": "singlet", "reacting_bonds": ["H–Cl 1.28 Å, order 0.99"], "dipole_D": 1.26, "symmetry_number": 1}}, "reaction_enthalpy_at_298_K_kJ_mol": {"ωB97M-V": -63.8, "PW6B95-D3(BJ)": -60.2, "PBE0-D3(BJ)": -68.8, "r²SCAN-D4": -75.0, "CCSD(T)": -79.4, "range": "19.2 kJ/mol, 28% of their mean size", "signs": "agree"}, "of_which_zero_point_kJ_mol": -7.3, "reaction_entropy_at_298_K_J_mol_K": -8.4, "ωB97M-V_reaction_free_energy_at_1_bar_kJ_mol": {"100 °C": -61.1, "200 °C": -61.1, "300 °C": -61.4, "400 °C": -62.0}, "paths": [{"whole_spin": "singlet", "tries": 224, "path": "The lowest found. A lower one may exist.", "stages": [{"saddle_between": "the reactants' complex and the products' complex, by descents in DFT", "imaginary_mode_cm-1": "903i", "enthalpy_over_the_free_reactants_at_298_K_kJ_mol": {"ωB97M-V": -68.2, "PW6B95-D3(BJ)": -57.7, "PBE0-D3(BJ)": -69.7, "r²SCAN-D4": -73.0, "CCSD(T)": -77.0, "range": "19.3 kJ/mol, 28% of their mean size", "signs": "agree"}, "of_which_zero_point_kJ_mol": -4.7, "entropy_at_298_K_J_mol_K": -172.6, "parting": ["Ru–Cl 2.53 Å, order 0.51", "H–N 1.41 Å, order 0.25"], "forming": ["Ru–N 1.98 Å, order 0.77; summed over that group's 2 donor atoms, 1.37", "H–Cl 1.46 Å, order 0.66"], "charge_on_the_first_reactants_atoms_e": -0.38, "spin_on_them": 0.01, "structure_Å": "Ru 0.00 0.00 0.00; Cl -0.95 -1.99 0.21; Cl -0.86 1.96 0.64; Cl 1.26 -0.31 1.88; Cl -0.84 0.19 -2.38; N 1.51 -0.38 -1.22; H 2.23 -1.00 -0.85; H 0.53 -0.31 -2.24; N 1.64 0.92 -0.73; H 2.35 1.07 -0.02; H 1.54 1.64 -1.44"}], "lowest_complexes_found": [{"what": "the reactants' complex", "enthalpy_over_the_free_reactants_at_298_K_kJ_mol": {"ωB97M-V": -125.7, "PW6B95-D3(BJ)": -120.2, "PBE0-D3(BJ)": -126.3, "r²SCAN-D4": -128.9, "range": "8.7 kJ/mol, 7% of their mean size", "signs": "agree"}, "entropy_at_298_K_J_mol_K": -164.4, "parting": ["Ru–Cl 2.20 Å, order 1.02", "H–N 1.02 Å, order 0.98"], "forming": ["Ru–N 2.15 Å, order 0.52; summed over that group's 2 donor atoms, 0.56", "H–Cl 2.61 Å, order 0.03"], "charge_on_the_first_reactants_atoms_e": -0.22}]}, {"whole_spin": "triplet", "tries": 200, "path": "The lowest found. A lower one may exist.", "stages": [{"saddle_between": "the reactants' complex and the products' complex, by descents in DFT", "imaginary_mode_cm-1": "522i", "enthalpy_over_the_free_reactants_at_298_K_kJ_mol": {"ωB97M-V": -64.2, "PW6B95-D3(BJ)": -58.1, "PBE0-D3(BJ)": -73.9, "r²SCAN-D4": -85.6, "CCSD(T)": -73.7, "range": "27.5 kJ/mol, 39% of their mean size", "signs": "agree"}, "of_which_zero_point_kJ_mol": -5.0, "entropy_at_298_K_J_mol_K": -161.7, "parting": ["Ru–Cl 2.55 Å, order 0.47", "H–N 1.54 Å, order 0.16"], "forming": ["Ru–N 2.01 Å, order 0.73; summed over that group's 2 donor atoms, 1.27", "H–Cl 1.40 Å, order 0.74"], "charge_on_the_first_reactants_atoms_e": -0.29, "spin_on_them": 1.96, "structure_Å": "Ru 0.00 0.00 0.00; Cl -1.16 1.29 -1.87; Cl -1.82 0.30 1.28; Cl -0.18 -2.00 -1.00; Cl 1.27 -0.57 1.75; N 1.70 0.84 -0.82; H 2.56 0.58 -0.34; H 1.80 1.00 -1.81; N 0.91 1.79 -0.16; H -0.23 2.07 -1.16; H 1.36 2.14 0.68"}]}], "rates": {"whole_spin": "triplet", "°C": [100, 200, 300, 400], "log10_rate_constant_cm3_per_molecule_and_s": {"ωB97M-V": [-9.4, -9.3, -9.4, -9.5], "PW6B95-D3(BJ)": [-9.4, -9.4, -9.5, -9.8], "PBE0-D3(BJ)": [-9.4, -9.3, -9.3, -9.3], "r²SCAN-D4": [-9.4, -9.3, -9.3, -9.3], "CCSD(T)": [-9.4, -9.3, -9.3, -9.3], "range": [0.0, 0.1, 0.2, 0.5]}, "ωB97M-V_log10_chance_per_collision": [0.0, 0.0, -0.1, -0.3], "ωB97M-V_limited_at_300_°C_by": "the reactants' meeting, so this is only a ceiling, and the need to line up can make the real rate far lower", "ωB97M-V_tunnelling_factor_at_the_highest_saddle": [1.0, 1.0, 1.0, 1.0]}, "doubts": ["Some of these results are doubtful; see the notes after them."], "notes_on_the_results": {"doubts": ["RuCl4 is lower as a quintet in r²SCAN-D4 (12 kJ/mol), but every method's values are for the singlet.", "CCSD(T) is unsure for Ru(NH2NH)Cl3, whose T1 diagnostic is 0.047.", "The singlet saddle mixes spins (⟨S²⟩ is 0.10 in ωB97M-V, for 0), so one determinant describes it poorly, and nothing was projected out.", "The rate is the triplet path's, which the reactants in their lowest spins can reach only by a change of spin. That crossing wasn't calculated, and can make it far slower.", "Its highest saddle lies below the free reactants in electronic energy, where transition-state theory overstates the rate. No barrier was sought on the way into the complex before it."]}, "run_times": ["search over shapes, conformers and spins, with the learned potential OrbMol-v2, 4 runs (2 to 9 atoms): 10 to 60 s each on 4 vCPUs (AMD EPYC, Intel Xeon).", "ωB97X-D3(BJ) relaxations and vibrations, and single points in four functionals, in PySCF, 2 runs (5 to 9 atoms): 2,270 to 3,400 s each on 16 vCPUs (AMD EPYC).", "ωB97X-D3(BJ) relaxations and vibrations, and single points in four functionals, in PySCF, 2 runs (2 to 6 atoms): 8 to 35 s each on 4 vCPUs (AMD EPYC).", "search for a reaction's path, with the learned potential OrbMol-v2, 4 runs (11 atoms): 234 to 512 s each on 16 vCPUs (AMD EPYC, Intel Xeon).", "ωB97X-D3(BJ) saddle search and vibrations, and single points in four functionals, in PySCF, 2 runs (11 atoms): 3,109 to 6,329 s each on 8 vCPUs (AMD EPYC).", "ωB97X-D3(BJ) relaxation of a complex, its vibrations, and single points in four functionals, in PySCF (11 atoms): 1,513 s on 8 vCPUs (AMD EPYC).", "CCSD(T) in a triple-zeta basis, and MP2 in that and a quadruple-zeta one, in PySCF, 2 runs (9 to 11 atoms): 2,970 to 10,133 s each on 16 vCPUs (AMD EPYC, Intel Xeon).", "CCSD(T) in a triple-zeta basis, and MP2 in that and a quadruple-zeta one, in PySCF (11 atoms): 12,735 s on 32 vCPUs (AMD EPYC).", "CCSD(T) in a triple-zeta basis, and MP2 in that and a quadruple-zeta one, in PySCF (5 atoms): 392 s on 8 vCPUs (AMD EPYC).", "CCSD(T) in a triple-zeta basis, and MP2 in that and a quadruple-zeta one, in PySCF, 2 runs (2 to 6 atoms): 4 to 22 s each on 4 vCPUs (AMD EPYC)."]}